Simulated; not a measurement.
{"material": "I4/mmm Gd₂BiO₂(101) on P6₃mc InN(10-10)", "family": "metals on semiconductors and insulators", "design": {"substrate": "InN", "film": "Gd2BiO2", "fit": 1}, "method": "One abrupt interface between two stoichiometric slabs in vacuum, at 0 K, with the film strained to the substrate. Indices are on the axes of each space group's standard setting. Each crystal was relaxed beforehand in r²SCAN+rVV10 in VASP. The learned potential PET-MAD ranked its faces and endings, and with D3 chose the arrangement, and but for magnetic metals and some other magnets set the film's thinning and inner displacements and each slab's far face, which DFT holds as they are. r²SCAN+rVV10 in our DFT code (PAW, 480 eV, dipole correction) relaxed up to 6 Å on each side of the interface, and the same atoms of each slab alone, for up to three pairs of endings. The values are those of the pair with the highest work of separation less the cost of its two cuts, which is the potential's less what the bare slabs gain in DFT. Band edges are those of the unstrained bulk crystals in HSE06, plus any spin–orbit shift from r²SCAN in VASP, lined up by the atoms' potentials in each slab's middle, and followed to the interface along any field there.", "check_against_measurements": {"summary": "The barriers were compared with published measurements on 249 pairs, whatever face was measured and with a pair's two barriers related by its measured gap, and were 0.45 eV off for electrons and 0.53 for holes (root mean square), with the largest misses on wide gaps. Their differences between two substrates under one metal beat predicting none, though for electrons only narrowly without the gaps of over 5 eV, but those between two metals on one substrate didn't: they were 0.44 eV off against 0.38, though 70% of those measured at 0.2 eV or more had the right sign. The works were compared with those of 62 pairs, mostly from liquid drops on ceramics or glass and then raised by 28% (the median by which the solid metals' calculated surface energies exceed their liquids' measured surface tensions), and were 0.76 J/m² too high on average, most of all on nitrides, SiC and diamond, and their differences were worse than predicting none (1.04 against 0.54 J/m²). The dipole is unchecked. Where two metals' barriers were calculated to differ by 0.65 eV or more, the measured difference was typically a third of that, so a ranking of metals is the calculation's, and may not hold in real contacts. The 25 electron barriers that were calculated at 0.6 eV or less, with 1.5 eV or more for holes, were 0.5 eV too low on average. About a fifth of the library was added after this comparison: most of its magnets, ordered alloys and semimetals, every crystal of over 24 atoms, and those with Pr, Nd or a noble gas. Eleven electron barriers with those metals, seven of them Cr's, were then 0.77 eV off, or 0.43 without Cr on BN, which was 2.2 eV too low. Three more were stopped unfinished.", "properties": {"electron barrier": {"bar": "missed, with an error in a change of substrate of 0.63 eV, against a bar of 0.40 and 1.31 for predicting no change", "least_change_taken_as_resolved": "0.65 eV"}, "hole barrier": {"bar": "missed, with an error in a change of substrate of 0.80 eV, against a bar of 0.40 and 1.71 for predicting no change", "least_change_taken_as_resolved": "0.8 eV"}}, "failed": {"a barrier's change between two metals on one substrate": "an error of 0.44 eV, against a bar of 0.40 and 0.38 for predicting no change", "work of separation": "an error in a change of 1.04 J/m², against a bar of 0.45 and 0.54 for predicting no change"}}, "known_limit": "Against measurements of liquid metals on crystals with a gap, this method's works of separation did worse than predicting no change. They are those of ideal, clean faces, and can be many times the measured ones, above all on diamond, SiC and nitrides. Where our DFT code holds a lanthanide's 4f shell in the core, it uses pslibrary's PAW files with an added f projector. That projector was set by agreement with VASP, so a repeat in VASP isn't wholly independent.", "warnings": ["The 4f electrons of Gd are held in the core, as for a trivalent atom, by pslibrary's PAW files with an added f projector that was set by agreement with VASP.", "Nothing tests how far the two crystals would react in time, or whether this interface could be grown. Other faces, endings or oxygen contents can give very different values."], "caution": "Some of these results are doubtful; see the notes after them.", "substrate": {"formula": "InN", "space_group": "P6_3mc", "lattice_lengths_A": [3.54, 3.54, 5.723], "face": "(10-10)", "cells_in_the_ending": 1, "outer_planes_before_relaxing": "InN, InN at 1.0 Å", "on_the_relaxed_bare_face": "each element's outermost atom lies at a depth of 0.0 Å for N and 0.3 Å for In", "hse06_gap_eV": 0.68, "r2scan_rvv10_gap_without_spin_orbit_coupling_eV": 0.04, "spin_orbit_coupling_included": true, "bare_ionisation_energy_eV": 5.89, "bare_electron_affinity_eV": 5.21}, "film": {"formula": "Gd2BiO2", "space_group": "I4/mmm", "lattice_lengths_A": [3.882, 3.882, 13.511], "face": "(101)", "cells_in_the_ending": 1, "outer_planes_before_relaxing": "Gd, O at 0.3 Å, Bi at 1.2 Å, O at 2.2 Å", "on_the_relaxed_bare_face": "each element's outermost atom lies at a depth of 0.0 Å for O, 0.1 Å for Gd and 1.4 Å for Bi", "note": "The lattice lengths are the unstrained crystal's, and the bare levels the strained film's.", "bare_work_function_eV": 2.42}, "fit": "3 cells of Gd₂BiO₂(101) on 4 of InN(10-10), with [13-1] along [2-42-3], in 81.0 Å² and 188 atoms; the film is strained by +0.7% and −1.7% in the plane and +1.4% along its normal", "values": {"electron_barrier_eV": -0.68, "hole_barrier_eV": 1.36, "work_of_separation_J_per_m2": 1.49, "shortest_distance_across_A": 2.21, "interface_dipole_eV": -2.11}, "standard_errors": {"work_of_separation_J_per_m2": 0.08, "electron_barrier_eV": 0.68, "hole_barrier_eV": 0.68, "interface_dipole_eV": 0.84, "shortest_distance_across_A": 0.03}, "definitions": {"electron_barrier_eV": "The substrate's conduction edge less the Fermi level.", "hole_barrier_eV": "The Fermi level less the substrate's valence edge.", "work_of_separation_J_per_m2": "The energy to part the interface into two relaxed slabs, with the film still strained.", "shortest_distance_across_A": "The shortest distance between an atom of the substrate and one of the film.", "interface_dipole_eV": "How far joining raises the film's levels against the substrate's, from where a common vacuum level puts them.", "standard_errors": "Rough allowances for tied endings, a field in a slab, charge in r²SCAN's bands or a semimetal's gap on the k-mesh. They aren't statistical, and leave out the method's own error."}, "search": ["the learned potential PET-MAD, with D3's dispersion, relaxed 48 placings of 3 pairs of endings, and has a work of separation of 1.47 J/m² for this one", "InN ends, before relaxing and in one cell of its face, in InN, InN at 1.0 Å", "Gd₂BiO₂ ends, before relaxing and in one cell of its face, in Gd, O at 0.3 Å, Bi at 1.2 Å, O at 2.2 Å", "the potential has no spin, and was given Y in place of Gd"], "other_endings": ["in the same DFT with Gd₂BiO₂ ending in Bi, O at 0.9 Å, Gd at 1.2 Å, Gd at 2.5 Å, which ranks 0.01 J/m² behind: electron barrier −0.58 eV, hole barrier 1.26 eV, dipole −1.11 eV and work of separation 1.34 J/m², with a bare work function of 3.51 eV for Gd₂BiO₂ and O–In nearest across (its joined cell's furthest atom, of Bi, moved 1.37 Å; less sure, for charge in r²SCAN's own bands, a negative barrier and a rearranged joined cell)", "in the same DFT with Gd₂BiO₂ ending in O, Gd at 0.3 Å, Gd at 1.6 Å, O at 1.9 Å, which ranks 0.04 J/m² behind: electron barrier −0.49 eV, hole barrier 1.18 eV, dipole −2.65 eV and work of separation 1.33 J/m², with a bare work function of 2.06 eV for Gd₂BiO₂ and O–In nearest across (its joined cell's furthest atom, of Gd, moved 0.66 Å; less sure, for charge in r²SCAN's own bands and a negative barrier)", "another pair of endings ties with the first, in this ranking or in the potential's alone, so its values could have come first"], "bonding": "shortest distance across 2.21 Å (O–In, the film's atom first); contacts within 1.17 times their covalent radii and 0.7 Å of both atoms' shortest: O–In 2.5 per nm² at 2.21–2.22 Å, Gd–N 6.2 per nm² at 2.41–2.80 Å, Gd–In 2.5 per nm² at 3.04–3.11 Å, Bi–In 2.5 per nm² at 3.04–3.08 Å", "structure": {"cell_A": [[7.081, 5.723, 0.0], [-7.081, 5.723, 0.0], [0.0, 0.0, 51.2]], "symbols": "In N In N In N In N In N In N In N In N In N In N In N In N In N In N In N In N In N In N In N In N In N In N In N In N In N In N In N In N In N In N In N In N In N In N In N In N In N In N In N In N In N In N In N In N In N In N In N In N In N In N In N In N In N In N In N In N In N In N In N In N In N In N In N In N Gd O Bi O Gd Gd O Bi O Gd Gd O Bi O Gd Gd O Bi O Gd Gd O Bi O Gd Gd O Bi O Gd Gd O Bi O Gd Gd O Bi O Gd Gd O Bi O Gd Gd O Bi O Gd Gd O Bi O Gd Gd O Bi O Gd", "substrate_atoms": 128, "positions_from_the_learned_potential_A": [[-1.77, 5.55, 7.03], [-1.77, 9.26, 6.74], [3.54, 2.88, 7.67], [-3.54, 6.45, 7.76], [-0.0, 5.71, 9.86], [-0.0, 9.28, 9.79], [-1.77, 8.61, 10.81], [-1.77, 6.44, 10.82], [-1.77, 5.73, 12.86], [-1.77, 9.29, 12.86], [3.54, 2.87, 13.89], [-3.54, 6.43, 13.89], [-0.0, 5.73, 15.93], [-0.0, 9.29, 15.93], [-1.77, 8.6, 16.95], [-1.77, 6.43, 16.95], [-1.77, 5.73, 19.0], [-1.77, 9.29, 19.0], [3.54, 2.87, 20.02], [-3.54, 6.43, 20.02], [-0.0, 5.73, 22.06], [-0.0, 9.29, 22.06], [-1.77, 8.6, 23.08], [-1.77, 6.43, 23.08], [-1.81, 5.72, 25.1], [-1.78, 9.29, 25.13], [3.55, 2.88, 26.16], [-3.5, 6.43, 26.23], [0.05, 5.76, 28.14], [-0.18, 9.27, 28.11], [-1.92, 8.7, 29.33], [-1.56, 6.48, 29.44], [-5.31, 5.55, 7.03], [1.77, 3.54, 6.74], [-0.0, 2.88, 7.67], [-0.0, 0.72, 7.76], [-3.54, 5.71, 9.86], [3.54, 3.56, 9.79], [1.77, 2.89, 10.81], [-5.31, 6.44, 10.82], [-5.31, 5.73, 12.86], [1.77, 3.57, 12.86], [0.0, 2.87, 13.89], [0.0, 0.7, 13.89], [-3.54, 5.73, 15.93], [3.54, 3.57, 15.93], [1.77, 2.87, 16.95], [-5.31, 6.43, 16.95], [-5.31, 5.73, 19.0], [1.77, 3.57, 19.0], [0.0, 2.87, 20.02], [0.0, 0.7, 20.02], [-3.54, 5.73, 22.06], [3.54, 3.57, 22.06], [1.77, 2.87, 23.08], [-5.31, 6.43, 23.08], [-5.25, 5.74, 25.12], [1.77, 3.56, 25.17], [-0.02, 2.95, 26.19], [-0.01, 0.81, 25.94], [-3.3, 5.74, 28.3], [3.4, 3.54, 28.26], [1.79, 2.39, 29.03], [-5.39, 5.98, 28.99], [1.77, 5.55, 7.03], [1.77, 9.26, 6.74], [-0.0, 8.6, 7.67], [-0.0, 6.45, 7.76], [3.54, 5.71, 9.86], [-3.54, 3.56, 9.79], [1.77, 8.61, 10.81], [1.77, 6.44, 10.82], [1.77, 5.73, 12.86], [1.77, 9.29, 12.86], [0.0, 8.6, 13.89], [0.0, 6.43, 13.89], [3.54, 5.73, 15.93], [-3.54, 3.57, 15.93], [1.77, 8.6, 16.95], [1.77, 6.43, 16.95], [1.77, 5.73, 19.0], [1.77, 9.29, 19.0], [0.0, 8.6, 20.02], [0.0, 6.43, 20.02], [3.54, 5.73, 22.06], [-3.54, 3.57, 22.06], [1.77, 8.6, 23.08], [1.77, 6.43, 23.08], [1.81, 5.72, 25.11], [1.77, 9.28, 25.17], [-0.03, 8.5, 26.09], [-0.01, 6.34, 26.1], [3.42, 5.75, 28.36], [-3.35, 3.6, 28.14], [1.8, 8.98, 28.89], [1.7, 6.83, 29.04], [5.31, 5.55, 7.03], [-1.77, 3.54, 6.74], [-3.54, 2.88, 7.67], [3.54, 6.45, 7.76], [-0.0, 11.44, 9.86], [-0.0, 3.56, 9.79], [-1.77, 2.89, 10.81], [5.31, 6.44, 10.82], [5.31, 5.73, 12.86], [-1.77, 3.57, 12.86], [-3.54, 2.87, 13.89], [3.54, 6.43, 13.89], [-0.0, 0.01, 15.93], [-0.0, 3.57, 15.93], [-1.77, 2.87, 16.95], [5.31, 6.43, 16.95], [5.31, 5.73, 19.0], [-1.77, 3.57, 19.0], [-3.54, 2.87, 20.02], [3.54, 6.43, 20.02], [-0.0, 0.01, 22.06], [-0.0, 3.57, 22.06], [-1.77, 2.87, 23.08], [5.31, 6.43, 23.08], [5.26, 5.73, 25.08], [-1.77, 3.56, 25.14], [3.56, 8.53, 26.11], [3.55, 6.37, 26.23], [6.94, 5.65, 27.8], [-0.01, 3.52, 28.5], [-1.92, 2.56, 29.28], [5.42, 6.16, 29.22], [-0.66, 9.45, 44.41], [-1.65, 7.55, 44.46], [1.86, 7.54, 43.15], [-1.48, 9.45, 42.48], [-2.56, 3.73, 42.31], [0.04, 9.46, 40.83], [-1.12, 7.55, 40.6], [2.71, 7.52, 39.67], [-0.53, 9.45, 38.73], [-1.63, 7.58, 38.4], [1.05, 9.38, 37.15], [-0.04, 7.51, 36.82], [3.68, 7.58, 36.16], [0.5, 9.45, 34.95], [-0.54, 7.51, 34.68], [1.84, 9.46, 33.14], [0.98, 7.47, 33.08], [-2.5, 2.29, 32.39], [1.19, 9.37, 30.98], [0.35, 7.25, 30.91], [-0.66, 1.82, 44.41], [5.43, 5.64, 44.46], [-5.22, 5.64, 43.15], [-1.48, 1.82, 42.48], [-2.56, 7.55, 42.31], [0.04, 1.83, 40.83], [5.96, 5.64, 40.6], [-4.37, 5.62, 39.67], [-0.53, 1.81, 38.73], [5.45, 5.67, 38.4], [1.05, 1.75, 37.15], [-0.04, 11.33, 36.82], [-3.34, 5.62, 35.9], [0.46, 1.74, 34.98], [6.41, 5.59, 34.69], [1.89, 1.77, 33.27], [-6.34, 5.64, 32.95], [-2.51, 5.68, 32.6], [1.14, 2.0, 31.13], [-6.9, 5.68, 30.8], [-0.66, 5.64, 44.41], [-1.65, 3.73, 44.46], [1.86, 3.73, 43.15], [-1.48, 5.64, 42.48], [4.52, 5.64, 42.31], [0.04, 5.64, 40.83], [-1.12, 3.73, 40.6], [2.71, 3.71, 39.67], [-0.53, 5.63, 38.73], [-1.63, 3.76, 38.4], [1.05, 5.57, 37.15], [-0.04, 3.7, 36.82], [3.7, 3.62, 36.16], [0.54, 5.6, 35.01], [-0.62, 3.7, 34.76], [2.09, 5.57, 33.4], [0.92, 3.69, 33.24], [-2.42, 9.11, 32.39], [1.36, 5.45, 31.39], [0.07, 3.85, 31.25]], "relaxed_positions_A": [[-1.77, 5.55, 7.03], [-1.77, 9.26, 6.74], [3.54, 2.88, 7.67], [-3.54, 6.45, 7.76], [-0.0, 5.71, 9.86], [-0.0, 9.28, 9.79], [-1.77, 8.61, 10.81], [-1.77, 6.44, 10.82], [-1.77, 5.73, 12.86], [-1.77, 9.29, 12.86], [3.54, 2.87, 13.89], [-3.54, 6.43, 13.89], [0.0, 5.73, 15.93], [0.0, 9.29, 15.93], [-1.77, 8.6, 16.95], [-1.77, 6.43, 16.95], [-1.77, 5.73, 19.0], [-1.77, 9.29, 19.0], [3.54, 2.87, 20.02], [-3.54, 6.43, 20.02], [0.0, 5.73, 22.06], [0.0, 9.29, 22.06], [-1.77, 8.6, 23.08], [-1.77, 6.43, 23.08], [-1.81, 5.72, 25.11], [-1.78, 9.28, 25.12], [3.54, 2.89, 26.16], [-3.51, 6.44, 26.22], [0.05, 5.76, 28.16], [-0.18, 9.26, 28.13], [-1.93, 8.69, 29.33], [-1.58, 6.49, 29.4], [-5.31, 5.55, 7.03], [1.77, 3.54, 6.74], [0.0, 2.88, 7.67], [-0.0, 0.72, 7.76], [-3.54, 5.71, 9.86], [3.54, 3.56, 9.79], [1.77, 2.89, 10.81], [-5.31, 6.44, 10.82], [-5.31, 5.73, 12.86], [1.77, 3.57, 12.86], [0.0, 2.87, 13.89], [0.0, 0.7, 13.89], [-3.54, 5.73, 15.93], [3.54, 3.57, 15.93], [1.77, 2.87, 16.95], [-5.31, 6.43, 16.95], [-5.31, 5.73, 19.0], [1.77, 3.57, 19.0], [0.0, 2.87, 20.02], [0.0, 0.7, 20.02], [-3.54, 5.73, 22.06], [3.54, 3.57, 22.06], [1.77, 2.87, 23.08], [-5.31, 6.43, 23.08], [-5.25, 5.74, 25.13], [1.76, 3.56, 25.15], [-0.02, 2.95, 26.22], [-0.01, 0.81, 25.93], [-3.31, 5.74, 28.3], [3.4, 3.54, 28.25], [1.79, 2.39, 29.04], [-5.39, 5.98, 28.97], [1.77, 5.55, 7.03], [1.77, 9.26, 6.74], [0.0, 8.6, 7.67], [-0.0, 6.45, 7.76], [3.54, 5.71, 9.86], [-3.54, 3.56, 9.79], [1.77, 8.61, 10.81], [1.77, 6.44, 10.82], [1.77, 5.73, 12.86], [1.77, 9.29, 12.86], [0.0, 8.6, 13.89], [0.0, 6.43, 13.89], [3.54, 5.73, 15.93], [-3.54, 3.57, 15.93], [1.77, 8.6, 16.95], [1.77, 6.43, 16.95], [1.77, 5.73, 19.0], [1.77, 9.29, 19.0], [0.0, 8.6, 20.02], [0.0, 6.43, 20.02], [3.54, 5.73, 22.06], [-3.54, 3.57, 22.06], [1.77, 8.6, 23.08], [1.77, 6.43, 23.08], [1.8, 5.72, 25.13], [1.76, 9.28, 25.16], [-0.04, 8.5, 26.12], [-0.01, 6.34, 26.1], [3.43, 5.75, 28.39], [-3.36, 3.6, 28.12], [1.81, 8.97, 28.91], [1.7, 6.82, 29.03], [5.31, 5.55, 7.03], [-1.77, 3.54, 6.74], [-3.54, 2.88, 7.67], [3.54, 6.45, 7.76], [-0.0, 11.44, 9.86], [-0.0, 3.56, 9.79], [-1.77, 2.89, 10.81], [5.31, 6.44, 10.82], [5.31, 5.73, 12.86], [-1.77, 3.57, 12.86], [-3.54, 2.87, 13.89], [3.54, 6.43, 13.89], [0.0, 0.01, 15.93], [0.0, 3.57, 15.93], [-1.77, 2.87, 16.95], [5.31, 6.43, 16.95], [5.31, 5.73, 19.0], [-1.77, 3.57, 19.0], [-3.54, 2.87, 20.02], [3.54, 6.43, 20.02], [0.0, 0.01, 22.06], [0.0, 3.57, 22.06], [-1.77, 2.87, 23.08], [5.31, 6.43, 23.08], [5.26, 5.73, 25.09], [-1.77, 3.56, 25.13], [3.55, 8.53, 26.12], [3.55, 6.37, 26.23], [6.94, 5.65, 27.81], [-0.01, 3.52, 28.48], [-1.92, 2.57, 29.28], [5.42, 6.18, 29.21], [-0.65, 9.48, 44.49], [-1.65, 7.57, 44.54], [1.86, 7.57, 43.24], [-1.48, 9.48, 42.56], [-2.56, 3.76, 42.39], [0.04, 9.48, 40.92], [-1.12, 7.57, 40.68], [2.71, 7.55, 39.76], [-0.53, 9.47, 38.82], [-1.63, 7.6, 38.49], [1.05, 9.41, 37.24], [-0.04, 7.54, 36.91], [3.71, 7.59, 36.18], [0.49, 9.48, 35.01], [-0.6, 7.53, 34.74], [1.89, 9.47, 33.22], [0.97, 7.5, 33.14], [-2.46, 2.23, 32.29], [1.25, 9.38, 31.0], [0.34, 7.28, 30.97], [-0.65, 1.85, 44.49], [5.44, 5.66, 44.54], [-5.22, 5.66, 43.24], [-1.48, 1.85, 42.56], [-2.56, 7.57, 42.39], [0.04, 1.85, 40.92], [5.96, 5.67, 40.68], [-4.37, 5.64, 39.76], [-0.53, 1.84, 38.82], [5.45, 5.69, 38.49], [1.05, 1.78, 37.24], [-0.04, 11.36, 36.91], [-3.33, 5.64, 35.91], [0.46, 1.77, 35.04], [6.39, 5.62, 34.74], [1.96, 1.8, 33.34], [-6.3, 5.67, 33.0], [-2.49, 5.66, 32.62], [1.21, 2.02, 31.14], [-6.89, 5.69, 30.83], [-0.65, 5.66, 44.49], [-1.65, 3.76, 44.54], [1.86, 3.76, 43.24], [-1.48, 5.67, 42.56], [4.52, 5.67, 42.39], [0.04, 5.67, 40.92], [-1.12, 3.76, 40.68], [2.71, 3.74, 39.76], [-0.53, 5.66, 38.82], [-1.63, 3.79, 38.49], [1.05, 5.59, 37.24], [-0.04, 3.73, 36.91], [3.71, 3.69, 36.2], [0.53, 5.63, 35.07], [-0.65, 3.73, 34.81], [2.14, 5.61, 33.47], [0.94, 3.73, 33.28], [-2.36, 9.2, 32.3], [1.43, 5.48, 31.42], [0.09, 3.87, 31.26]], "largest_force_eV_per_A": 0.027}, "notes_on_the_results": {"warnings": ["r²SCAN all but closes InN's gap, so its edges are less sure.", "The Fermi level has reached r²SCAN's own conduction band, whose carriers hold it back, so the barriers are less sure. The edges are read just behind the relaxed atoms.", "A negative barrier's size isn't reliable, since the edges were corrected after the charge had settled, and the k-mesh misses the band's extremum. It means that there is little or no barrier, and that the other is about the gap."]}, "run_times": ["structure search with the learned potential PET-MAD and D3 (188 atoms): 601 s on 16 vCPUs (AMD EPYC).", "r²SCAN+rVV10 potentials and edges of a bulk crystal in our DFT code (4 atoms): 4 s on 16 vCPUs (AMD EPYC).", "HSE06 band edges of a bulk crystal in our DFT code (4 atoms): 6 s on 16 vCPUs (AMD EPYC).", "r²SCAN+rVV10 relaxation of a slab in our DFT code, 6 runs (60 to 188 atoms): 239 to 4,615 s each on 16 vCPUs (AMD EPYC, Intel Xeon).", "r²SCAN+rVV10 single point of a slab in our DFT code, 3 runs (188 atoms): 689 to 1,091 s each on 60 vCPUs (Intel Xeon).", "r²SCAN+rVV10 relaxation of a slab in our DFT code (128 atoms): 66 s on 16 vCPUs (AMD EPYC).", "r²SCAN+rVV10 single point of a slab in our DFT code (128 atoms): 202 s on 16 vCPUs (Intel Xeon).", "r²SCAN+rVV10 single point of a slab in our DFT code, 3 runs (60 atoms): 285 to 397 s each on 16 vCPUs (Intel Xeon)."]}